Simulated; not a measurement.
{"material": "P6₃mc ZnO(10-10) on P-3m1 Li₂CeN₂(0001)", "family": "junctions of semiconductors and insulators", "design": {"substrate": "Li2CeN2", "film": "ZnO", "fit": 1}, "method": "One abrupt interface between two stoichiometric slabs in vacuum, at 0 K, with the film strained to the substrate. Indices are on the axes of each space group's standard setting. Each crystal was relaxed beforehand in r²SCAN+rVV10 in VASP. The learned potential PET-MAD ranked its faces and endings, and with D3 chose the arrangement, and but for magnetic metals and some other magnets set the film's thinning and inner displacements and each slab's far face, which DFT holds as they are. r²SCAN+rVV10 in our DFT code (PAW, 480 eV, dipole correction) relaxed up to 6 Å on each side of the interface, and the same atoms of each slab alone, for up to three pairs of endings. The values are those of the pair with the highest work of separation less the cost of its two cuts, which is the potential's less what the bare slabs gain in DFT. Band edges are those of the unstrained bulk crystals in HSE06, plus any spin–orbit shift from r²SCAN in VASP, lined up by the atoms' potentials in each slab's middle, and followed to the interface along any field there.", "check_against_measurements": {"summary": "The valence offsets were compared with published measurements on 103 pairs, whatever face was measured, and the conduction offsets on 40, many of them derived from measured gaps. They were 0.91 and 0.93 eV off (root mean square). Half of the valence offsets were within 0.38 eV, but 19 missed by over 1 eV, and the worst by 3.9 eV. Sorted afterwards, those with a face that is said to be made neutral by a partly filled plane, or with a warning of a field, did no better than predicting no change, and those with a gap of over 6 eV were about 1.2 eV off. The work and the dipole are unchecked. About a fifth of the library was added after this comparison: most of its magnets, ordered alloys and semimetals, every crystal of over 24 atoms, and those with Pr, Nd or a noble gas.", "properties": {"valence offset": {"bar": "missed, with a mean error in a change of 0.92 eV, against a bar of 0.35 and 1.76 for predicting no change", "least_change_taken_as_resolved": "0.95 eV"}, "conduction offset": {"bar": "missed, with a mean error in a change of 0.70 eV, against a bar of 0.35 and 1.42 for predicting no change", "least_change_taken_as_resolved": "0.95 eV"}}}, "warnings": ["Nothing tests how far the two crystals would react in time, or whether this interface could be grown. Other faces, endings or oxygen contents can give very different values."], "caution": "Some of these results are doubtful; see the notes after them.", "substrate": {"formula": "Li2CeN2", "space_group": "P-3m1", "lattice_lengths_A": [3.569, 3.569, 5.428], "face": "(0001)", "cells_in_the_ending": 1, "outer_planes_before_relaxing": "Li, N at 0.9 Å, Ce at 2.1 Å", "on_the_relaxed_bare_face": "each element's outermost atom lies at a depth of 0.0 Å for Li, 0.9 Å for N and 2.1 Å for Ce", "hse06_gap_eV": 2.68, "r2scan_rvv10_gap_without_spin_orbit_coupling_eV": 1.44, "spin_orbit_coupling_included": true, "bare_ionisation_energy_eV": 3.29, "bare_electron_affinity_eV": 0.61}, "film": {"formula": "ZnO", "space_group": "P6_3mc", "lattice_lengths_A": [3.232, 3.232, 5.202], "face": "(10-10)", "cells_in_the_ending": 1, "outer_planes_before_relaxing": "ZnO, ZnO at 0.9 Å, ZnO at 2.8 Å", "on_the_relaxed_bare_face": "each element's outermost atom lies at a depth of 0.0 Å for O and 0.4 Å for Zn", "note": "The lattice lengths are the unstrained crystal's, and the bare levels the strained film's.", "hse06_gap_eV": 2.52, "r2scan_rvv10_gap_without_spin_orbit_coupling_eV": 1.19, "spin_orbit_coupling_included": true, "bare_ionisation_energy_eV": 7.22, "bare_electron_affinity_eV": 4.7}, "fit": "2 cells of ZnO(10-10) on 3 of Li₂CeN₂(0001), with [1-213] along [1-100], in 33.1 Å² and 139 atoms; the film is strained by +2.9% and −4.4% in the plane and +1.0% along its normal", "values": {"valence_offset_eV": -1.3, "conduction_offset_eV": -1.46, "work_of_separation_J_per_m2": 1.5, "shortest_distance_across_A": 1.82, "interface_dipole_eV": 2.63, "alignment": "staggered (type II), with the lower conduction edge in ZnO and the higher valence edge in Li₂CeN₂"}, "standard_errors": {}, "definitions": {"valence_offset_eV": "The film's valence edge less the substrate's.", "conduction_offset_eV": "The film's conduction edge less the substrate's.", "work_of_separation_J_per_m2": "The energy to part the interface into two relaxed slabs, with the film still strained.", "shortest_distance_across_A": "The shortest distance between an atom of the substrate and one of the film.", "interface_dipole_eV": "How far joining raises the film's levels against the substrate's, from where a common vacuum level puts them."}, "search": ["the learned potential PET-MAD, with D3's dispersion, relaxed 32 placings, and has a work of separation of 1.75 J/m² for this one", "Li₂CeN₂ ends, before relaxing and in one cell of its face, in Li, N at 0.9 Å, Ce at 2.1 Å", "ZnO ends, before relaxing and in one cell of its face, in ZnO, ZnO at 0.9 Å, ZnO at 2.8 Å"], "other_endings": [], "bonding": "shortest distance across 1.82 Å (O–Li, the film's atom first); contacts within 1.17 times their covalent radii and 0.7 Å of both atoms' shortest: O–Li 12.1 per nm² at 1.82–2.22 Å, Zn–N 6.0 per nm² at 2.02–2.07 Å, Zn–Li 12.1 per nm² at 2.33–2.52 Å", "structure": {"cell_A": [[0.0, 6.182, 0.0], [-5.354, -3.091, 0.0], [0.0, 0.0, 61.44]], "symbols": "Li N Ce N Li Li N Ce N Li Li N Ce N Li Li N Ce N Li Li N Ce N Li Li N Ce N Li Li N Ce N Li Li N Ce N Li Li N Ce N Li Li N Ce N Li Li N Ce N Li Li N Ce N Li Li N Ce N Li Li N Ce N Li Li N Ce N Li Zn O Zn O Zn O Zn O Zn O Zn O Zn O Zn O Zn O Zn O Zn O Zn O Zn O Zn O Zn O Zn O Zn O Zn O Zn O Zn O Zn O Zn O Zn O Zn O Zn O Zn O Zn O Zn O Zn O Zn O Zn O Zn O", "substrate_atoms": 75, "positions_from_the_learned_potential_A": [[-1.78, 1.03, 6.77], [-3.57, 2.06, 7.63], [-3.56, 0.0, 8.88], [-1.78, 1.03, 10.1], [-3.57, 2.06, 11.02], [-1.78, 1.03, 12.1], [-3.57, 2.06, 13.01], [-3.57, -0.0, 14.24], [-1.78, 1.03, 15.48], [-3.57, 2.06, 16.39], [-1.78, 1.03, 17.53], [-3.57, 2.06, 18.44], [-3.57, -0.0, 19.67], [-1.78, 1.03, 20.91], [-3.57, 2.06, 21.82], [-1.78, 1.03, 22.96], [-3.57, 2.06, 23.87], [-3.57, -0.0, 25.1], [-1.78, 1.03, 26.34], [-3.57, 2.06, 27.25], [-1.79, 1.0, 28.33], [-3.55, 2.03, 29.23], [-3.57, 0.03, 30.52], [-1.71, 0.94, 31.77], [-3.61, 3.49, 33.32], [-3.56, 4.12, 6.77], [-5.35, -1.03, 7.63], [-5.35, -3.09, 8.88], [-3.57, 4.12, 10.1], [-0.0, 2.06, 11.02], [-3.57, -2.06, 12.1], [-0.0, 2.06, 13.01], [0.0, 0.0, 14.24], [-3.57, -2.06, 15.48], [-0.0, 2.06, 16.39], [-3.57, -2.06, 17.53], [-0.0, 2.06, 18.44], [0.0, 0.0, 19.67], [-3.57, -2.06, 20.91], [-0.0, 2.06, 21.82], [-3.57, -2.06, 22.96], [-0.0, 2.06, 23.87], [0.0, 0.0, 25.1], [-3.57, -2.06, 26.34], [-0.0, 2.06, 27.25], [-3.59, -2.02, 28.34], [-0.02, 2.09, 29.25], [-5.35, 3.09, 30.51], [-3.56, -2.05, 31.49], [-0.16, 2.22, 32.62], [-5.35, 1.03, 6.77], [-1.78, 5.15, 7.63], [-1.78, 3.1, 8.88], [-5.35, 1.03, 10.1], [-1.78, 5.15, 11.02], [-0.0, 4.12, 12.1], [-1.78, 5.15, 13.01], [-1.78, 3.09, 14.24], [-0.0, 4.12, 15.48], [-1.78, 5.15, 16.39], [-0.0, 4.12, 17.53], [-1.78, 5.15, 18.44], [-1.78, 3.09, 19.67], [-0.0, 4.12, 20.91], [-1.78, 5.15, 21.82], [-0.0, 4.12, 22.96], [-1.78, 5.15, 23.87], [-1.78, 3.09, 25.1], [-0.0, 4.12, 26.34], [-1.78, 5.15, 27.25], [-5.34, 1.04, 28.34], [-1.79, -1.03, 29.24], [-1.81, 3.08, 30.4], [-0.07, 4.15, 31.71], [-1.91, 4.88, 32.53], [-3.31, 4.24, 54.32], [-1.53, 1.15, 54.67], [-0.54, -0.22, 53.81], [-1.52, 4.26, 53.66], [-1.88, 3.63, 51.79], [-0.18, 0.39, 51.88], [-1.86, 0.57, 50.89], [-2.85, -1.14, 50.85], [-3.21, -1.77, 49.03], [-1.52, 1.16, 49.04], [-0.53, -0.22, 48.05], [-1.52, 4.25, 48.04], [-1.87, 3.64, 46.2], [-0.18, 0.39, 46.21], [-1.87, 0.55, 45.22], [-2.86, -1.16, 45.21], [-3.21, -1.77, 43.37], [-1.52, 1.16, 43.38], [-0.53, -0.22, 42.39], [-1.52, 4.25, 42.38], [-1.87, 3.64, 40.55], [-0.18, 0.39, 40.56], [-1.87, 0.55, 39.56], [-2.86, -1.16, 39.55], [-3.23, -1.83, 37.8], [-1.56, 1.11, 37.63], [-3.27, 1.27, 36.66], [-4.21, -0.44, 36.84], [-1.98, 3.51, 35.16], [-0.18, 0.16, 34.66], [-1.92, 0.68, 33.78], [-2.81, -1.2, 34.14], [-0.64, 2.69, 54.32], [-4.21, 2.69, 54.67], [-3.22, 1.32, 53.81], [-4.19, -0.37, 53.66], [-4.56, -1.0, 51.79], [-2.86, 1.94, 51.88], [-4.54, 2.12, 50.89], [-0.17, 3.5, 50.85], [-0.53, 2.87, 49.03], [-4.2, 2.71, 49.04], [-3.21, 1.33, 48.05], [-4.2, -0.38, 48.04], [-4.55, -0.99, 46.2], [-2.86, 1.93, 46.21], [-4.55, 2.1, 45.22], [-0.18, 3.48, 45.21], [-0.53, 2.87, 43.37], [-4.2, 2.71, 43.38], [-3.21, 1.33, 42.39], [-4.2, -0.38, 42.38], [-4.55, -0.99, 40.55], [-2.86, 1.93, 40.56], [-4.55, 2.1, 39.56], [-0.18, 3.48, 39.55], [-0.56, 2.8, 37.79], [-4.24, 2.66, 37.67], [-0.56, -0.27, 36.62], [-1.53, 4.22, 36.86], [-4.51, -1.22, 35.13], [-3.14, 1.88, 34.71], [-4.91, 1.53, 33.69], [-0.41, 2.99, 34.23]], "relaxed_positions_A": [[-1.78, 1.03, 6.77], [-3.57, 2.06, 7.63], [-3.56, 0.0, 8.88], [-1.78, 1.03, 10.1], [-3.57, 2.06, 11.02], [-1.78, 1.03, 12.1], [-3.57, 2.06, 13.01], [-3.57, 0.0, 14.24], [-1.78, 1.03, 15.48], [-3.57, 2.06, 16.39], [-1.78, 1.03, 17.53], [-3.57, 2.06, 18.44], [-3.57, 0.0, 19.67], [-1.78, 1.03, 20.91], [-3.57, 2.06, 21.82], [-1.78, 1.03, 22.96], [-3.57, 2.06, 23.87], [-3.57, 0.0, 25.1], [-1.78, 1.03, 26.34], [-3.57, 2.06, 27.25], [-1.79, 0.99, 28.36], [-3.56, 2.04, 29.27], [-3.57, 0.04, 30.57], [-1.7, 0.93, 31.86], [-3.56, 3.46, 33.34], [-3.56, 4.12, 6.77], [-5.35, -1.03, 7.63], [-5.35, -3.09, 8.88], [-3.57, 4.12, 10.1], [-0.0, 2.06, 11.02], [-3.57, -2.06, 12.1], [0.0, 2.06, 13.01], [0.0, 0.0, 14.24], [-3.57, -2.06, 15.48], [0.0, 2.06, 16.39], [-3.57, -2.06, 17.53], [0.0, 2.06, 18.44], [0.0, 0.0, 19.67], [-3.57, -2.06, 20.91], [0.0, 2.06, 21.82], [-3.57, -2.06, 22.96], [0.0, 2.06, 23.87], [0.0, 0.0, 25.1], [-3.57, -2.06, 26.34], [0.0, 2.06, 27.25], [-3.6, -2.01, 28.38], [-0.01, 2.1, 29.28], [-5.34, 3.1, 30.56], [-3.54, -2.02, 31.52], [-0.2, 2.24, 32.68], [-5.35, 1.03, 6.77], [-1.78, 5.15, 7.63], [-1.78, 3.1, 8.88], [-5.35, 1.03, 10.1], [-1.78, 5.15, 11.02], [0.0, 4.12, 12.1], [-1.78, 5.15, 13.01], [-1.78, 3.09, 14.24], [0.0, 4.12, 15.48], [-1.78, 5.15, 16.39], [0.0, 4.12, 17.53], [-1.78, 5.15, 18.44], [-1.78, 3.09, 19.67], [0.0, 4.12, 20.91], [-1.78, 5.15, 21.82], [0.0, 4.12, 22.96], [-1.78, 5.15, 23.87], [-1.78, 3.09, 25.1], [0.0, 4.12, 26.34], [-1.78, 5.15, 27.25], [-5.33, 1.04, 28.37], [-1.79, -1.01, 29.28], [-1.81, 3.1, 30.42], [-0.08, 4.15, 31.79], [-1.9, 4.9, 32.56], [-3.32, 4.17, 54.39], [-1.55, 1.08, 54.75], [-0.55, -0.29, 53.88], [-1.53, 4.19, 53.74], [-1.89, 3.56, 51.86], [-0.19, 0.33, 51.96], [-1.87, 0.5, 50.97], [-2.86, -1.21, 50.93], [-3.22, -1.83, 49.1], [-1.53, 1.09, 49.11], [-0.54, -0.29, 48.12], [-1.53, 4.18, 48.11], [-1.88, 3.57, 46.28], [-0.19, 0.32, 46.29], [-1.88, 0.48, 45.29], [-2.87, -1.23, 45.28], [-3.22, -1.83, 43.45], [-1.53, 1.09, 43.46], [-0.54, -0.29, 42.47], [-1.53, 4.18, 42.46], [-1.88, 3.57, 40.62], [-0.19, 0.32, 40.63], [-1.88, 0.48, 39.64], [-2.87, -1.23, 39.63], [-3.24, -1.9, 37.86], [-1.58, 1.05, 37.72], [-3.29, 1.22, 36.72], [-4.2, -0.5, 36.92], [-1.96, 3.47, 35.22], [-0.19, 0.12, 34.77], [-1.92, 0.65, 33.85], [-2.78, -1.24, 34.21], [-0.65, 2.63, 54.39], [-4.22, 2.62, 54.75], [-3.23, 1.25, 53.88], [-4.2, -0.44, 53.74], [-4.57, -1.07, 51.86], [-2.87, 1.87, 51.96], [-4.55, 2.05, 50.97], [-0.18, 3.43, 50.93], [-0.54, 2.8, 49.1], [-4.21, 2.64, 49.11], [-3.22, 1.26, 48.12], [-4.21, -0.45, 48.11], [-4.56, -1.06, 46.28], [-2.87, 1.86, 46.29], [-4.56, 2.03, 45.29], [-0.19, 3.41, 45.28], [-0.54, 2.8, 43.45], [-4.21, 2.64, 43.46], [-3.22, 1.26, 42.47], [-4.21, -0.45, 42.46], [-4.56, -1.06, 40.62], [-2.87, 1.86, 40.63], [-4.56, 2.03, 39.64], [-0.19, 3.41, 39.63], [-0.56, 2.73, 37.84], [-4.25, 2.6, 37.76], [-0.57, -0.33, 36.69], [-1.53, 4.16, 36.95], [-4.49, -1.27, 35.18], [-3.14, 1.85, 34.81], [-4.92, 1.52, 33.75], [-0.37, 2.97, 34.33]], "largest_force_eV_per_A": 0.049}, "notes_on_the_results": {"warnings": ["The joined cell has rearranged, moving an atom of Li in Li₂CeN₂ by 1.6 Å, and another search could end elsewhere.", "The crystals have begun to react or mix, and the values include that. These atoms have lost at least half of their shortest bonds to their own crystal, and are bonded to the other: 1 Li of Li₂CeN₂ (from N to O)."]}, "run_times": ["structure search with the learned potential PET-MAD and D3 (139 atoms): 342 s on 16 vCPUs (AMD EPYC).", "r²SCAN+rVV10 potentials and edges of a bulk crystal in our DFT code (5 atoms): 5 s on 16 vCPUs (Intel Xeon).", "HSE06 band edges of a bulk crystal in our DFT code (5 atoms): 19 s on 16 vCPUs (AMD EPYC).", "r²SCAN+rVV10 potentials and edges of a bulk crystal in our DFT code (4 atoms): 4 s on 16 vCPUs (AMD EPYC).", "HSE06 band edges of a bulk crystal in our DFT code (4 atoms): 13 s on 16 vCPUs (Intel Xeon).", "r²SCAN+rVV10 relaxation of a slab in our DFT code, 2 runs (75 to 139 atoms): 624 to 4,554 s each on 16 vCPUs (AMD EPYC).", "r²SCAN+rVV10 single point of a slab in our DFT code, 2 runs (75 to 139 atoms): 348 to 1,801 s each on 16 vCPUs (AMD EPYC).", "r²SCAN+rVV10 relaxation of a slab in our DFT code (64 atoms): 54 s on 16 vCPUs (AMD EPYC).", "r²SCAN+rVV10 single point of a slab in our DFT code (64 atoms): 33 s on 16 vCPUs (Intel Xeon)."]}